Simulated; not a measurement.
{"material": "R-3c Al₂O₃(01-12) on P4₂/mnm ZnF₂(100)", "family": "junctions of semiconductors and insulators", "design": {"substrate": "ZnF2", "film": "Al2O3", "fit": 1}, "method": "One abrupt interface between two stoichiometric slabs in vacuum, at 0 K, with the film strained to the substrate. Indices are on the axes of each space group's standard setting. Each crystal was relaxed beforehand in r²SCAN+rVV10 in VASP. The learned potential PET-MAD ranked its faces and endings, and with D3 chose the arrangement, and but for magnetic metals and some other magnets set the film's thinning and inner displacements and each slab's far face, which DFT holds as they are. r²SCAN+rVV10 in our DFT code (PAW, 480 eV, dipole correction) relaxed up to 6 Å on each side of the interface, and the same atoms of each slab alone, for up to three pairs of endings. The values are those of the pair with the highest work of separation less the cost of its two cuts, which is the potential's less what the bare slabs gain in DFT. Band edges are those of the unstrained bulk crystals in HSE06, plus any spin–orbit shift from r²SCAN in VASP, lined up by the atoms' potentials in each slab's middle, and followed to the interface along any field there.", "check_against_measurements": {"summary": "The valence offsets were compared with published measurements on 103 pairs, whatever face was measured, and the conduction offsets on 40, many of them derived from measured gaps. They were 0.91 and 0.93 eV off (root mean square). Half of the valence offsets were within 0.38 eV, but 19 missed by over 1 eV, and the worst by 3.9 eV. Sorted afterwards, those with a face that is said to be made neutral by a partly filled plane, or with a warning of a field, did no better than predicting no change, and those with a gap of over 6 eV were about 1.2 eV off. The work and the dipole are unchecked. About a fifth of the library was added after this comparison: most of its magnets, ordered alloys and semimetals, every crystal of over 24 atoms, and those with Pr, Nd or a noble gas.", "properties": {"valence offset": {"bar": "missed, with a mean error in a change of 0.92 eV, against a bar of 0.35 and 1.76 for predicting no change", "least_change_taken_as_resolved": "0.95 eV"}, "conduction offset": {"bar": "missed, with a mean error in a change of 0.70 eV, against a bar of 0.35 and 1.42 for predicting no change", "least_change_taken_as_resolved": "0.95 eV"}}}, "known_limit": "Our DFT code often warns that a k-mesh, which is shifted off Γ, lacks the crystal's symmetry. For 107 bulk crystals with that warning, the HSE06 gaps were within 0.1 eV of VASP's. Its effect on the slabs is untested.", "warnings": ["Nothing tests how far the two crystals would react in time, or whether this interface could be grown. Other faces, endings or oxygen contents can give very different values."], "caution": "Some of these results are doubtful; see the notes after them.", "substrate": {"formula": "ZnF2", "space_group": "P4_2/mnm", "lattice_lengths_A": [4.683, 4.683, 3.132], "face": "(100)", "cells_in_the_ending": 1, "outer_planes_before_relaxing": "F, Zn at 0.9 Å, F at 1.8 Å, F at 2.3 Å", "on_the_relaxed_bare_face": "each element's outermost atom lies at a depth of 0.0 Å for F and 1.0 Å for Zn", "hse06_gap_eV": 6.15, "r2scan_rvv10_gap_without_spin_orbit_coupling_eV": 4.2, "spin_orbit_coupling_included": true, "bare_ionisation_energy_eV": 10.45, "bare_electron_affinity_eV": 4.29}, "film": {"formula": "Al2O3", "space_group": "R-3c", "lattice_lengths_A": [4.749, 4.749, 12.952], "face": "(01-12)", "cells_in_the_ending": 1, "outer_planes_before_relaxing": "O₂, Al₂ at 0.4 Å, O₂ at 1.1 Å, Al₂ at 1.8 Å", "on_the_relaxed_bare_face": "each element's outermost atom lies at a depth of 0.0 Å for O and 0.4 Å for Al", "note": "The lattice lengths are the unstrained crystal's, and the bare levels the strained film's.", "hse06_gap_eV": 8.2, "r2scan_rvv10_gap_without_spin_orbit_coupling_eV": 7.18, "spin_orbit_coupling_included": false, "bare_ionisation_energy_eV": 8.25, "bare_electron_affinity_eV": 0.06}, "fit": "3 cells of Al₂O₃(01-12) on 5 of ZnF₂(100), with [2-1-10] along [010], in 73.3 Å² and 270 atoms; the film is strained by +2.1% and −1.4% in the plane and +0.0% along its normal", "values": {"valence_offset_eV": 1.03, "conduction_offset_eV": 3.07, "work_of_separation_J_per_m2": 2.09, "shortest_distance_across_A": 1.73, "interface_dipole_eV": -1.16, "alignment": "staggered (type II), with the lower conduction edge in ZnF₂ and the higher valence edge in Al₂O₃"}, "standard_errors": {}, "definitions": {"valence_offset_eV": "The film's valence edge less the substrate's.", "conduction_offset_eV": "The film's conduction edge less the substrate's.", "work_of_separation_J_per_m2": "The energy to part the interface into two relaxed slabs, with the film still strained.", "shortest_distance_across_A": "The shortest distance between an atom of the substrate and one of the film.", "interface_dipole_eV": "How far joining raises the film's levels against the substrate's, from where a common vacuum level puts them."}, "search": ["the learned potential PET-MAD, with D3's dispersion, relaxed 32 placings, and has a work of separation of 2.11 J/m² for this one", "ZnF₂ ends, before relaxing and in one cell of its face, in F, Zn at 0.9 Å, F at 1.8 Å, F at 2.3 Å", "Al₂O₃ ends, before relaxing and in one cell of its face, in O₂, Al₂ at 0.4 Å, O₂ at 1.1 Å, Al₂ at 1.8 Å"], "other_endings": [], "bonding": "shortest distance across 1.73 Å (Al–F, the film's atom first); contacts within 1.17 times their covalent radii and 0.7 Å of both atoms' shortest: Al–F 6.8 per nm² at 1.73–1.79 Å, O–Zn 6.8 per nm² at 1.94–2.08 Å", "structure": {"cell_A": [[0.0, 4.683, 0.0], [-15.66, 0.0, 0.0], [0.0, 0.0, 50.4]], "symbols": "F Zn F F Zn F F Zn F F Zn F F Zn F F Zn F F Zn F F Zn F F Zn F F Zn F F Zn F F Zn F F Zn F F Zn F F Zn F F Zn F F Zn F F Zn F F Zn F F Zn F F Zn F F Zn F F Zn F F Zn F F Zn F F Zn F F Zn F F Zn F F Zn F F Zn F F Zn F F Zn F F Zn F F Zn F F Zn F F Zn F F Zn F F Zn F F Zn F F Zn F O O Al Al O O Al Al O O O O Al Al O O Al Al O O O O Al Al O O Al Al O O O O Al Al O O Al Al O O O O Al Al O O Al Al O O O O Al Al O O Al Al O O O O Al Al O O Al Al O O O O Al Al O O Al Al O O O O Al Al O O Al Al O O O O Al Al O O Al Al O O O O Al Al O O Al Al O O O O Al Al O O Al Al O O O O Al Al O O Al Al O O O O Al Al O O Al Al O O O O Al Al O O Al Al O O", "substrate_atoms": 120, "positions_from_the_learned_potential_A": [[-12.53, 1.72, 7.47], [-10.96, 2.31, 8.44], [-12.53, 3.37, 9.32], [-10.96, 0.97, 9.93], [-12.53, 0.01, 10.81], [-10.96, 3.75, 11.72], [-12.53, 1.41, 12.25], [-10.96, 2.34, 13.16], [-12.53, 3.26, 14.08], [-10.96, 0.92, 14.58], [-12.53, 0.0, 15.5], [-10.96, 3.76, 16.42], [-12.53, 1.42, 16.92], [-10.96, 2.34, 17.84], [-12.53, 3.26, 18.77], [-10.96, 0.92, 19.26], [-12.53, 0.0, 20.18], [-10.98, 3.78, 21.19], [-12.53, 1.47, 21.72], [-10.99, 2.45, 22.7], [-12.63, 3.46, 23.71], [-11.11, 1.17, 24.16], [-12.57, 0.24, 25.07], [-10.6, 3.87, 25.73], [-9.4, 1.72, 7.47], [-7.83, 2.31, 8.44], [-9.4, 3.37, 9.32], [-7.83, 0.97, 9.93], [-9.39, 0.01, 10.81], [-7.83, 3.75, 11.72], [-9.4, 1.41, 12.25], [-7.83, 2.34, 13.16], [-9.4, 3.26, 14.08], [-7.83, 0.92, 14.58], [-9.4, 0.0, 15.5], [-7.83, 3.76, 16.42], [-9.4, 1.42, 16.92], [-7.83, 2.34, 17.84], [-9.4, 3.26, 18.77], [-7.83, 0.92, 19.26], [-9.4, 0.0, 20.18], [-7.83, 3.76, 21.11], [-9.44, 1.39, 21.7], [-7.83, 2.27, 22.47], [-9.28, 3.33, 23.46], [-7.53, 0.9, 24.04], [-8.78, 4.49, 25.01], [-7.79, 2.8, 25.72], [-6.27, 1.72, 7.47], [-4.7, 2.31, 8.44], [-6.27, 3.37, 9.32], [-4.7, 0.97, 9.93], [-6.26, 0.01, 10.81], [-4.7, 3.75, 11.72], [-6.26, 1.41, 12.25], [-4.7, 2.34, 13.16], [-6.26, 3.26, 14.08], [-4.7, 0.92, 14.58], [-6.26, 0.0, 15.5], [-4.7, 3.76, 16.42], [-6.26, 1.42, 16.92], [-4.7, 2.34, 17.84], [-6.26, 3.26, 18.77], [-4.7, 0.92, 19.26], [-6.26, 0.0, 20.18], [-4.7, 3.76, 21.06], [-6.24, 1.39, 21.6], [-4.67, 2.37, 22.44], [-6.26, 3.1, 23.46], [-4.47, 1.14, 24.08], [-5.96, 1.93, 25.08], [-5.06, 3.76, 25.65], [-3.14, 1.72, 7.47], [-1.57, 2.31, 8.44], [-3.13, 3.37, 9.32], [-1.56, 0.97, 9.93], [-3.13, 0.01, 10.81], [-1.56, 3.75, 11.72], [-3.13, 1.41, 12.25], [-1.57, 2.34, 13.16], [-3.13, 3.26, 14.08], [-1.57, 0.92, 14.58], [-3.13, 0.0, 15.5], [-1.57, 3.76, 16.42], [-3.13, 1.42, 16.92], [-1.57, 2.34, 17.84], [-3.13, 3.26, 18.77], [-1.57, 0.92, 19.26], [-3.13, 0.0, 20.18], [-1.56, 3.74, 21.06], [-3.14, 1.38, 21.61], [-1.61, 2.29, 22.44], [-3.14, 3.42, 23.3], [-1.58, 0.91, 24.06], [-3.08, 4.58, 24.94], [-2.4, 2.78, 25.67], [-0.0, 1.72, 7.47], [-14.1, 2.31, 8.44], [-0.0, 3.37, 9.32], [-14.09, 0.97, 9.93], [-15.66, 0.01, 10.81], [-14.09, 3.75, 11.72], [-0.0, 1.41, 12.25], [-14.09, 2.34, 13.16], [0.0, 3.26, 14.08], [-14.09, 0.92, 14.58], [0.0, 0.0, 15.5], [-14.09, 3.76, 16.42], [0.0, 1.42, 16.92], [-14.09, 2.34, 17.84], [0.0, 3.26, 18.77], [-14.09, 0.92, 19.26], [0.0, 0.0, 20.18], [-14.07, 3.79, 21.15], [-15.63, 1.36, 21.62], [-14.09, 2.39, 22.55], [-0.11, 3.08, 23.42], [-14.14, 1.25, 24.28], [-0.2, 1.9, 25.11], [-15.43, 3.78, 25.68], [-8.3, 0.49, 42.93], [-5.69, 1.31, 42.93], [-9.23, 1.94, 42.53], [-6.62, 4.54, 42.53], [-5.09, 3.5, 42.01], [-7.7, 2.98, 42.01], [-8.84, 4.39, 41.24], [-6.23, 2.09, 41.24], [-4.38, 1.34, 40.79], [-6.99, 0.46, 40.8], [-6.13, 2.8, 39.52], [-8.75, 3.68, 39.52], [-6.93, 4.42, 39.13], [-4.32, 2.07, 39.13], [-8.06, 1.17, 38.43], [-5.45, 0.63, 38.43], [-6.58, 2.07, 37.72], [-9.19, 4.41, 37.72], [-7.37, 3.69, 37.37], [-4.76, 2.79, 37.37], [-9.11, 0.45, 36.02], [-6.5, 1.35, 36.02], [-4.68, 2.07, 35.66], [-7.29, 4.41, 35.66], [-5.81, 3.51, 34.95], [-8.42, 2.97, 34.96], [-4.33, 4.41, 34.25], [-6.94, 2.07, 34.25], [-5.12, 1.35, 33.89], [-7.73, 0.45, 33.89], [-6.86, 2.79, 32.55], [-4.24, 3.69, 32.55], [-7.65, 4.42, 32.19], [-5.04, 2.07, 32.19], [-8.77, 1.17, 31.51], [-6.16, 0.63, 31.49], [-7.29, 2.07, 30.77], [-4.68, 4.42, 30.75], [-8.09, 3.69, 30.43], [-5.48, 2.79, 30.41], [-4.6, 0.47, 29.06], [-7.24, 1.35, 29.08], [-5.41, 2.09, 28.67], [-8.02, 4.4, 28.69], [-6.53, 3.51, 27.99], [-9.15, 3.01, 28.02], [-5.03, 4.45, 27.29], [-7.7, 2.04, 27.33], [-5.94, 1.31, 26.93], [-8.57, 0.49, 26.93], [-3.08, 0.49, 42.93], [-0.47, 1.31, 42.93], [-4.01, 1.94, 42.53], [-1.4, 4.54, 42.53], [-15.53, 3.5, 42.01], [-2.48, 2.98, 42.01], [-3.62, 4.39, 41.24], [-1.01, 2.09, 41.24], [-14.82, 1.34, 40.79], [-1.77, 0.46, 40.8], [-0.91, 2.8, 39.52], [-3.52, 3.68, 39.52], [-1.71, 4.42, 39.13], [-14.76, 2.07, 39.13], [-2.84, 1.17, 38.43], [-0.23, 0.63, 38.43], [-1.36, 2.07, 37.72], [-3.97, 4.41, 37.72], [-2.15, 3.69, 37.37], [-15.2, 2.79, 37.37], [-3.89, 0.45, 36.02], [-1.28, 1.35, 36.02], [-15.12, 2.07, 35.66], [-2.07, 4.41, 35.66], [-0.59, 3.51, 34.95], [-3.2, 2.97, 34.96], [-14.77, 4.41, 34.25], [-1.72, 2.07, 34.25], [-15.56, 1.35, 33.89], [-2.51, 0.45, 33.89], [-1.64, 2.79, 32.55], [-14.69, 3.69, 32.55], [-2.43, 4.42, 32.19], [-15.48, 2.07, 32.19], [-3.55, 1.17, 31.48], [-0.95, 0.63, 31.49], [-2.08, 2.07, 30.75], [-15.13, 4.42, 30.78], [-2.87, 3.7, 30.4], [-0.26, 2.79, 30.41], [-15.01, 0.45, 29.06], [-1.98, 1.35, 29.06], [-0.18, 2.08, 28.68], [-2.77, 4.41, 28.66], [-1.27, 3.51, 27.99], [-3.91, 2.99, 27.97], [-15.41, 4.44, 27.28], [-2.4, 2.06, 27.28], [-0.61, 1.32, 26.94], [-3.26, 0.5, 26.89], [-13.52, 0.49, 42.93], [-10.91, 1.31, 42.93], [-14.45, 1.94, 42.53], [-11.84, 4.54, 42.53], [-10.31, 3.5, 42.01], [-12.92, 2.98, 42.01], [-14.06, 4.39, 41.24], [-11.45, 2.09, 41.24], [-9.6, 1.34, 40.79], [-12.21, 0.46, 40.8], [-11.35, 2.8, 39.52], [-13.97, 3.68, 39.52], [-12.15, 4.42, 39.13], [-9.54, 2.07, 39.13], [-13.28, 1.17, 38.43], [-10.67, 0.63, 38.43], [-11.8, 2.07, 37.72], [-14.41, 4.41, 37.72], [-12.59, 3.69, 37.37], [-9.98, 2.79, 37.37], [-14.33, 0.45, 36.02], [-11.72, 1.35, 36.02], [-9.9, 2.07, 35.66], [-12.51, 4.41, 35.66], [-11.03, 3.51, 34.95], [-13.64, 2.97, 34.96], [-9.55, 4.41, 34.25], [-12.16, 2.07, 34.25], [-10.34, 1.35, 33.89], [-12.95, 0.45, 33.89], [-12.08, 2.79, 32.55], [-9.47, 3.69, 32.55], [-12.87, 4.42, 32.19], [-10.26, 2.07, 32.19], [-14.0, 1.17, 31.51], [-11.38, 0.63, 31.52], [-12.52, 2.07, 30.83], [-9.9, 4.41, 30.8], [-13.32, 3.68, 30.45], [-10.7, 2.79, 30.44], [-9.82, 0.46, 29.13], [-12.48, 1.32, 29.2], [-10.57, 2.09, 28.74], [-13.23, 4.39, 28.75], [-11.78, 3.51, 28.06], [-14.31, 2.98, 27.97], [-10.31, 4.49, 27.37], [-12.79, 1.99, 27.52], [-11.14, 1.37, 27.1], [-13.6, 0.51, 26.89]], "relaxed_positions_A": [[-12.53, 1.72, 7.47], [-10.96, 2.31, 8.44], [-12.53, 3.37, 9.32], [-10.96, 0.97, 9.93], [-12.53, 0.01, 10.81], [-10.96, 3.75, 11.72], [-12.53, 1.41, 12.25], [-10.96, 2.34, 13.16], [-12.53, 3.26, 14.08], [-10.96, 0.92, 14.58], [-12.53, 0.0, 15.5], [-10.96, 3.76, 16.42], [-12.53, 1.42, 16.92], [-10.96, 2.34, 17.84], [-12.53, 3.26, 18.77], [-10.96, 0.92, 19.26], [-12.53, 0.0, 20.18], [-10.98, 3.77, 21.17], [-12.53, 1.47, 21.69], [-10.99, 2.47, 22.7], [-12.61, 3.47, 23.68], [-11.1, 1.15, 24.12], [-12.53, 0.24, 25.1], [-10.62, 3.85, 25.69], [-9.4, 1.72, 7.47], [-7.83, 2.31, 8.44], [-9.4, 3.37, 9.32], [-7.83, 0.97, 9.93], [-9.39, 0.01, 10.81], [-7.83, 3.75, 11.72], [-9.4, 1.41, 12.25], [-7.83, 2.34, 13.16], [-9.4, 3.26, 14.08], [-7.83, 0.92, 14.58], [-9.4, 0.0, 15.5], [-7.83, 3.76, 16.42], [-9.4, 1.42, 16.92], [-7.83, 2.34, 17.84], [-9.4, 3.26, 18.77], [-7.83, 0.92, 19.26], [-9.4, 0.0, 20.18], [-7.83, 3.74, 21.09], [-9.44, 1.4, 21.67], [-7.83, 2.27, 22.46], [-9.27, 3.35, 23.44], [-7.53, 0.89, 23.99], [-8.77, 4.49, 25.0], [-7.8, 2.79, 25.68], [-6.27, 1.72, 7.47], [-4.7, 2.31, 8.44], [-6.27, 3.37, 9.32], [-4.7, 0.97, 9.93], [-6.26, 0.01, 10.81], [-4.7, 3.75, 11.72], [-6.26, 1.41, 12.25], [-4.7, 2.34, 13.16], [-6.26, 3.26, 14.08], [-4.7, 0.92, 14.58], [-6.26, 0.0, 15.5], [-4.7, 3.76, 16.42], [-6.26, 1.42, 16.92], [-4.7, 2.34, 17.84], [-6.26, 3.26, 18.77], [-4.7, 0.92, 19.26], [-6.26, 0.0, 20.18], [-4.7, 3.75, 21.04], [-6.23, 1.4, 21.57], [-4.66, 2.37, 22.44], [-6.25, 3.1, 23.43], [-4.46, 1.15, 24.06], [-5.95, 1.93, 25.06], [-5.07, 3.75, 25.62], [-3.14, 1.72, 7.47], [-1.57, 2.31, 8.44], [-3.13, 3.37, 9.32], [-1.56, 0.97, 9.93], [-3.13, 0.01, 10.81], [-1.56, 3.75, 11.72], [-3.13, 1.41, 12.25], [-1.57, 2.34, 13.16], [-3.13, 3.26, 14.08], [-1.57, 0.92, 14.58], [-3.13, 0.0, 15.5], [-1.57, 3.76, 16.42], [-3.13, 1.42, 16.92], [-1.57, 2.34, 17.84], [-3.13, 3.26, 18.77], [-1.57, 0.92, 19.26], [-3.13, 0.0, 20.18], [-1.56, 3.72, 21.04], [-3.13, 1.39, 21.59], [-1.6, 2.29, 22.44], [-3.13, 3.44, 23.27], [-1.56, 0.91, 24.02], [-3.07, 4.59, 24.94], [-2.41, 2.78, 25.63], [-0.0, 1.72, 7.47], [-14.1, 2.31, 8.44], [-0.0, 3.37, 9.32], [-14.09, 0.97, 9.93], [-15.66, 0.01, 10.81], [-14.09, 3.75, 11.72], [-0.0, 1.41, 12.25], [-14.09, 2.34, 13.16], [0.0, 3.26, 14.08], [-14.09, 0.92, 14.58], [0.0, 0.0, 15.5], [-14.09, 3.76, 16.42], [0.0, 1.42, 16.92], [-14.09, 2.34, 17.84], [0.0, 3.26, 18.77], [-14.09, 0.92, 19.26], [0.0, 0.0, 20.18], [-14.07, 3.78, 21.13], [-15.62, 1.37, 21.6], [-14.07, 2.39, 22.55], [-0.09, 3.09, 23.4], [-14.1, 1.26, 24.26], [-0.18, 1.89, 25.11], [-15.45, 3.78, 25.66], [-8.31, 0.48, 42.91], [-5.7, 1.3, 42.91], [-9.24, 1.93, 42.5], [-6.63, 4.54, 42.5], [-5.1, 3.49, 41.99], [-7.71, 2.98, 41.99], [-8.85, 4.38, 41.22], [-6.24, 2.09, 41.22], [-4.39, 1.33, 40.77], [-7.0, 0.45, 40.77], [-6.15, 2.79, 39.49], [-8.76, 3.67, 39.49], [-6.94, 4.41, 39.11], [-4.33, 2.06, 39.11], [-8.07, 1.16, 38.4], [-5.46, 0.62, 38.4], [-6.59, 2.06, 37.7], [-9.2, 4.41, 37.7], [-7.38, 3.68, 37.34], [-4.78, 2.78, 37.34], [-9.12, 0.44, 36.0], [-6.51, 1.34, 35.99], [-4.69, 2.07, 35.64], [-7.3, 4.4, 35.64], [-5.82, 3.5, 34.93], [-8.43, 2.96, 34.93], [-4.34, 4.4, 34.23], [-6.95, 2.07, 34.23], [-5.13, 1.34, 33.87], [-7.75, 0.44, 33.87], [-6.87, 2.78, 32.52], [-4.26, 3.68, 32.52], [-7.66, 4.41, 32.17], [-5.05, 2.06, 32.17], [-8.79, 1.16, 31.47], [-6.18, 0.62, 31.45], [-7.31, 2.06, 30.75], [-4.7, 4.41, 30.73], [-8.1, 3.68, 30.39], [-5.5, 2.79, 30.38], [-4.62, 0.46, 29.02], [-7.25, 1.34, 29.05], [-5.42, 2.09, 28.65], [-8.03, 4.39, 28.67], [-6.55, 3.5, 27.96], [-9.17, 2.99, 27.98], [-5.04, 4.44, 27.26], [-7.71, 2.04, 27.3], [-5.95, 1.3, 26.9], [-8.58, 0.48, 26.9], [-3.09, 0.48, 42.91], [-0.48, 1.3, 42.91], [-4.02, 1.93, 42.5], [-1.41, 4.54, 42.5], [-15.54, 3.49, 41.99], [-2.49, 2.98, 41.99], [-3.63, 4.38, 41.22], [-1.02, 2.09, 41.22], [-14.83, 1.33, 40.77], [-1.78, 0.45, 40.77], [-0.93, 2.79, 39.49], [-3.54, 3.67, 39.49], [-1.72, 4.41, 39.11], [-14.77, 2.06, 39.11], [-2.85, 1.16, 38.4], [-0.24, 0.62, 38.4], [-1.37, 2.06, 37.7], [-3.98, 4.41, 37.7], [-2.16, 3.68, 37.34], [-15.22, 2.78, 37.34], [-3.9, 0.44, 36.0], [-1.29, 1.34, 35.99], [-15.13, 2.07, 35.64], [-2.08, 4.4, 35.64], [-0.6, 3.5, 34.93], [-3.21, 2.96, 34.93], [-14.78, 4.4, 34.23], [-1.73, 2.07, 34.23], [-15.57, 1.34, 33.87], [-2.53, 0.44, 33.87], [-1.65, 2.78, 32.52], [-14.7, 3.68, 32.52], [-2.44, 4.41, 32.17], [-15.49, 2.06, 32.17], [-3.57, 1.16, 31.45], [-0.96, 0.62, 31.45], [-2.09, 2.06, 30.73], [-15.14, 4.41, 30.75], [-2.88, 3.69, 30.37], [-0.27, 2.78, 30.38], [-15.03, 0.44, 29.03], [-2.0, 1.34, 29.03], [-0.19, 2.07, 28.66], [-2.79, 4.4, 28.64], [-1.29, 3.51, 27.96], [-3.93, 2.98, 27.94], [-15.43, 4.43, 27.26], [-2.42, 2.06, 27.25], [-0.62, 1.32, 26.92], [-3.27, 0.49, 26.86], [-13.53, 0.48, 42.91], [-10.92, 1.3, 42.91], [-14.46, 1.93, 42.5], [-11.85, 4.54, 42.5], [-10.32, 3.49, 41.99], [-12.93, 2.98, 41.99], [-14.07, 4.38, 41.22], [-11.46, 2.09, 41.22], [-9.61, 1.33, 40.77], [-12.22, 0.45, 40.77], [-11.37, 2.79, 39.49], [-13.98, 3.67, 39.49], [-12.16, 4.41, 39.11], [-9.55, 2.06, 39.11], [-13.29, 1.16, 38.4], [-10.68, 0.62, 38.4], [-11.81, 2.06, 37.7], [-14.42, 4.41, 37.7], [-12.6, 3.68, 37.34], [-10.0, 2.78, 37.34], [-14.34, 0.44, 36.0], [-11.73, 1.34, 35.99], [-9.91, 2.07, 35.64], [-12.52, 4.4, 35.64], [-11.04, 3.5, 34.93], [-13.65, 2.96, 34.93], [-9.56, 4.4, 34.23], [-12.17, 2.07, 34.23], [-10.35, 1.34, 33.87], [-12.97, 0.44, 33.87], [-12.09, 2.78, 32.52], [-9.48, 3.68, 32.52], [-12.88, 4.41, 32.17], [-10.27, 2.06, 32.17], [-14.02, 1.16, 31.48], [-11.4, 0.62, 31.49], [-12.53, 2.06, 30.8], [-9.91, 4.41, 30.77], [-13.33, 3.67, 30.42], [-10.71, 2.79, 30.41], [-9.84, 0.45, 29.09], [-12.48, 1.31, 29.16], [-10.59, 2.08, 28.71], [-13.24, 4.39, 28.73], [-11.8, 3.5, 28.03], [-14.33, 2.97, 27.94], [-10.32, 4.48, 27.34], [-12.81, 1.99, 27.49], [-11.17, 1.35, 27.05], [-13.61, 0.5, 26.86]], "largest_force_eV_per_A": 0.066}, "notes_on_the_results": {"warnings": ["The joined cell has rearranged, moving an atom of Zn in ZnF₂ by 2.0 Å, and another search could end elsewhere.", "The crystals have begun to react or mix, and the values include that. These atoms have lost at least half of their shortest bonds to their own crystal, and are bonded to the other: 1 F of ZnF₂ (from Zn to Al)."]}, "run_times": ["structure search with the learned potential PET-MAD and D3 (270 atoms): 963 s on 16 vCPUs (AMD EPYC).", "r²SCAN+rVV10 potentials and edges of a bulk crystal in our DFT code, 2 runs (6 to 10 atoms): 5 to 8 s each on 16 vCPUs (AMD EPYC).", "HSE06 band edges of a bulk crystal in our DFT code, 2 runs (6 to 10 atoms): 7 to 20 s each on 16 vCPUs (AMD EPYC, Intel Xeon).", "r²SCAN+rVV10 relaxation of a slab in our DFT code, 3 runs (120 to 270 atoms): 128 to 2,115 s each on 16 vCPUs (AMD EPYC, Intel Xeon).", "r²SCAN+rVV10 single point of a slab in our DFT code, 3 runs (120 to 270 atoms): 62 to 456 s each on 16 vCPUs (AMD EPYC, Intel Xeon)."]}